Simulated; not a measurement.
{"material": "R-3m Ca₂Pt₃O₈(0001) on P-3m1 HfS₂(0001)", "family": "junctions of semiconductors and insulators", "design": {"substrate": "HfS2", "film": "Ca2Pt3O8", "fit": 1}, "method": "One abrupt interface between two stoichiometric slabs in vacuum, at 0 K, with the film strained to the substrate. Indices are on the axes of each space group's standard setting. Each crystal was relaxed beforehand in r²SCAN+rVV10 in VASP. The learned potential PET-MAD ranked its faces and endings, and with D3 chose the arrangement, and but for magnetic metals and some other magnets set the film's thinning and inner displacements and each slab's far face, which DFT holds as they are. r²SCAN+rVV10 in our DFT code (PAW, 480 eV, dipole correction) relaxed up to 6 Å on each side of the interface, and the same atoms of each slab alone, for up to three pairs of endings. The values are those of the pair with the highest work of separation less the cost of its two cuts, which is the potential's less what the bare slabs gain in DFT. Band edges are those of the unstrained bulk crystals in HSE06, plus any spin–orbit shift from r²SCAN in VASP, lined up by the atoms' potentials in each slab's middle, and followed to the interface along any field there.", "check_against_measurements": {"summary": "The valence offsets were compared with published measurements on 103 pairs, whatever face was measured, and the conduction offsets on 40, many of them derived from measured gaps. They were 0.91 and 0.93 eV off (root mean square). Half of the valence offsets were within 0.38 eV, but 19 missed by over 1 eV, and the worst by 3.9 eV. Sorted afterwards, those with a face that is said to be made neutral by a partly filled plane, or with a warning of a field, did no better than predicting no change, and those with a gap of over 6 eV were about 1.2 eV off. The work and the dipole are unchecked. About a fifth of the library was added after this comparison: most of its magnets, ordered alloys and semimetals, every crystal of over 24 atoms, and those with Pr, Nd or a noble gas.", "properties": {"valence offset": {"bar": "missed, with a mean error in a change of 0.92 eV, against a bar of 0.35 and 1.76 for predicting no change", "least_change_taken_as_resolved": "0.95 eV"}, "conduction offset": {"bar": "missed, with a mean error in a change of 0.70 eV, against a bar of 0.35 and 1.42 for predicting no change", "least_change_taken_as_resolved": "0.95 eV"}}}, "known_limit": "Our DFT code often warns that a k-mesh, which is shifted off Γ, lacks the crystal's symmetry. For 107 bulk crystals with that warning, the HSE06 gaps were within 0.1 eV of VASP's. Its effect on the slabs is untested.", "warnings": ["Nothing tests how far the two crystals would react in time, or whether this interface could be grown. Other faces, endings or oxygen contents can give very different values."], "caution": "Some of these results are doubtful; see the notes after them.", "substrate": {"formula": "HfS2", "space_group": "P-3m1", "lattice_lengths_A": [3.63, 3.63, 5.885], "face": "(0001)", "cells_in_the_ending": 1, "outer_planes_before_relaxing": "S, Hf at 1.4 Å, S at 2.9 Å", "on_the_relaxed_bare_face": "each element's outermost atom lies at a depth of 0.0 Å for S and 1.4 Å for Hf", "hse06_gap_eV": 1.85, "r2scan_rvv10_gap_without_spin_orbit_coupling_eV": 1.33, "spin_orbit_coupling_included": true, "bare_ionisation_energy_eV": 6.81, "bare_electron_affinity_eV": 4.96}, "film": {"formula": "Ca2Pt3O8", "space_group": "R-3m", "lattice_lengths_A": [6.228, 6.228, 15.309], "face": "(0001)", "cells_in_the_ending": 1, "outer_planes_before_relaxing": "Ca, O₄ at 1.2 Å, Pt₃ at 2.2 Å", "on_the_relaxed_bare_face": "each element's outermost atom lies at a depth of 0.0 Å for Ca, 0.6 Å for O and 1.7 Å for Pt", "note": "The lattice lengths are the unstrained crystal's, and the bare levels the strained film's.", "hse06_gap_eV": 2.96, "r2scan_rvv10_gap_without_spin_orbit_coupling_eV": 1.42, "spin_orbit_coupling_included": true, "bare_ionisation_energy_eV": 4.47, "bare_electron_affinity_eV": 1.51}, "fit": "1 cell of Ca₂Pt₃O₈(0001) on 3 of HfS₂(0001), with [11-20] along [1-100], in 34.2 Å² and 101 atoms; the film is strained by +1.0% and +1.0% in the plane and −1.1% along its normal", "values": {"valence_offset_eV": 0.58, "conduction_offset_eV": 1.69, "work_of_separation_J_per_m2": 0.49, "shortest_distance_across_A": 3.06, "interface_dipole_eV": -1.76, "alignment": "staggered (type II), with the lower conduction edge in HfS₂ and the higher valence edge in Ca₂Pt₃O₈"}, "standard_errors": {}, "definitions": {"valence_offset_eV": "The film's valence edge less the substrate's.", "conduction_offset_eV": "The film's conduction edge less the substrate's.", "work_of_separation_J_per_m2": "The energy to part the interface into two relaxed slabs, with the film still strained.", "shortest_distance_across_A": "The shortest distance between an atom of the substrate and one of the film.", "interface_dipole_eV": "How far joining raises the film's levels against the substrate's, from where a common vacuum level puts them."}, "search": ["the learned potential PET-MAD, with D3's dispersion, relaxed 32 placings, and has a work of separation of 0.67 J/m² for this one", "HfS₂ ends, before relaxing and in one cell of its face, in S, Hf at 1.4 Å, S at 2.9 Å", "Ca₂Pt₃O₈ ends, before relaxing and in one cell of its face, in Ca, O₄ at 1.2 Å, Pt₃ at 2.2 Å"], "other_endings": [], "bonding": "shortest distance across 3.06 Å (Ca–S, the film's atom first); contacts within 1.17 times their covalent radii and 0.7 Å of both atoms' shortest: Ca–S 8.8 per nm² at 3.06–3.07 Å", "structure": {"cell_A": [[0.0, 6.287, 0.0], [-5.445, -3.144, 0.0], [0.0, 0.0, 60.48]], "symbols": "S Hf S S Hf S S Hf S S Hf S S Hf S S Hf S S Hf S S Hf S S Hf S S Hf S S Hf S S Hf S Ca O O O O Pt Pt Pt O O O O Ca Ca O O O O Pt Pt Pt O O O O Ca Ca O O O O Pt Pt Pt O O O O Ca Ca O O O O Pt Pt Pt O O O O Ca Ca O O O O Pt Pt Pt O O O O Ca", "substrate_atoms": 36, "positions_from_the_learned_potential_A": [[-1.82, 1.04, 7.03], [-3.64, -0.01, 8.47], [-3.63, 2.09, 9.9], [-1.81, 1.05, 12.92], [-3.63, 0.0, 14.35], [-3.63, 2.1, 15.79], [-1.81, 1.05, 18.8], [-3.63, 0.0, 20.24], [-3.63, 2.1, 21.67], [-1.81, 1.05, 24.65], [-3.63, 0.0, 26.07], [-3.62, 2.1, 27.53], [-3.63, 4.18, 7.03], [-0.01, 6.27, 8.47], [-0.0, 2.09, 9.9], [-3.63, -2.1, 12.92], [0.0, 0.0, 14.35], [-5.44, -1.05, 15.79], [-3.63, -2.1, 18.8], [0.0, 0.0, 20.24], [-5.44, -1.05, 21.67], [-3.63, -2.09, 24.65], [-5.44, -3.14, 26.07], [-5.44, -1.04, 27.53], [-0.0, 4.18, 7.03], [-1.82, 3.13, 8.47], [-1.82, 5.23, 9.9], [-0.0, 4.19, 12.92], [-1.81, 3.14, 14.35], [-1.81, 5.24, 15.79], [-0.0, 4.19, 18.8], [-1.81, 3.14, 20.24], [-1.81, 5.24, 21.67], [-5.44, 1.05, 24.65], [-1.81, 3.15, 26.07], [-1.81, -1.04, 27.53], [-3.62, -2.09, 53.45], [-1.57, 4.2, 52.9], [-4.65, -0.31, 52.9], [-4.65, 2.42, 52.9], [-1.8, 1.06, 52.82], [-0.89, 5.76, 51.85], [-0.89, 2.64, 51.85], [-3.63, 1.06, 51.85], [-5.44, 1.06, 50.87], [-0.17, 1.06, 50.79], [-2.62, 2.47, 50.79], [-2.63, -0.36, 50.79], [-3.62, 4.2, 49.61], [-1.81, 1.05, 49.0], [-5.24, -2.09, 47.87], [-2.8, 2.8, 47.87], [-2.81, -0.69, 47.87], [-5.43, 1.05, 47.74], [-4.53, -0.52, 46.79], [-4.53, 2.62, 46.79], [-1.8, 4.2, 46.79], [-3.62, 4.2, 45.85], [-3.81, 1.06, 45.72], [-0.8, 5.6, 45.72], [-0.8, 2.79, 45.72], [-1.8, 1.05, 44.61], [-5.43, 1.05, 43.93], [-3.42, 1.05, 42.82], [-0.99, -0.35, 42.83], [-1.0, 2.45, 42.83], [-3.62, 4.2, 42.7], [-2.71, 2.62, 41.75], [-2.71, -0.52, 41.75], [-5.43, -2.09, 41.75], [-1.8, 1.05, 40.8], [-2.0, 4.2, 40.67], [-4.43, -0.69, 40.67], [-4.43, 2.79, 40.67], [-5.43, 1.05, 39.56], [-3.62, 4.2, 38.89], [-1.61, 4.19, 37.78], [-4.62, -0.35, 37.78], [-4.63, 2.45, 37.78], [-1.8, 1.05, 37.65], [-0.9, 5.77, 36.7], [-0.9, 2.62, 36.7], [-3.62, 1.05, 36.7], [-5.43, 1.05, 35.75], [-0.18, 1.06, 35.62], [-2.61, 2.45, 35.62], [-2.61, -0.35, 35.62], [-3.62, 4.2, 34.5], [-1.81, 1.05, 33.85], [-5.24, -2.09, 32.73], [-2.81, 2.8, 32.73], [-2.81, -0.68, 32.73], [-5.44, 1.05, 32.64], [-4.54, -0.51, 31.67], [-4.53, 2.62, 31.67], [-1.8, 4.2, 31.67], [-3.62, -2.09, 30.69], [-3.81, 1.05, 30.65], [-0.81, 5.62, 30.66], [-0.82, 2.78, 30.66], [-1.81, 1.05, 29.77]], "relaxed_positions_A": [[-1.82, 1.04, 7.03], [-3.64, -0.01, 8.47], [-3.63, 2.09, 9.9], [-1.81, 1.05, 12.92], [-3.63, 0.0, 14.35], [-3.63, 2.1, 15.79], [-1.81, 1.05, 18.8], [-3.63, 0.0, 20.24], [-3.63, 2.1, 21.67], [-1.81, 1.05, 24.65], [-3.62, 0.0, 26.08], [-3.63, 2.1, 27.54], [-3.63, 4.18, 7.03], [-0.01, 6.27, 8.47], [-0.0, 2.09, 9.9], [-3.63, -2.1, 12.92], [0.0, 0.0, 14.35], [-5.44, -1.05, 15.79], [-3.63, -2.1, 18.8], [0.0, 0.0, 20.24], [-5.44, -1.05, 21.67], [-3.63, -2.09, 24.65], [-5.44, -3.14, 26.08], [-5.44, -1.05, 27.54], [-0.0, 4.18, 7.03], [-1.82, 3.13, 8.47], [-1.82, 5.23, 9.9], [0.0, 4.19, 12.92], [-1.81, 3.14, 14.35], [-1.81, 5.24, 15.79], [0.0, 4.19, 18.8], [-1.81, 3.14, 20.24], [-1.81, 5.24, 21.67], [-5.44, 1.05, 24.65], [-1.81, 3.15, 26.08], [-1.81, -1.05, 27.54], [-3.63, -2.08, 53.44], [-1.58, 4.2, 52.89], [-4.65, -0.3, 52.9], [-4.65, 2.42, 52.9], [-1.81, 1.06, 52.82], [-0.9, 5.77, 51.85], [-0.9, 2.64, 51.85], [-3.63, 1.06, 51.85], [-5.44, 1.06, 50.87], [-0.17, 1.06, 50.79], [-2.63, 2.48, 50.78], [-2.63, -0.36, 50.79], [-3.62, 4.2, 49.61], [-1.81, 1.05, 49.0], [-5.24, -2.09, 47.87], [-2.81, 2.8, 47.87], [-2.82, -0.69, 47.87], [-5.44, 1.05, 47.74], [-4.53, -0.52, 46.79], [-4.53, 2.63, 46.79], [-1.81, 4.2, 46.79], [-3.62, 4.2, 45.84], [-3.82, 1.06, 45.71], [-0.8, 5.6, 45.71], [-0.8, 2.79, 45.71], [-1.81, 1.05, 44.61], [-5.44, 1.05, 43.93], [-3.43, 1.05, 42.82], [-0.99, -0.34, 42.82], [-1.0, 2.46, 42.82], [-3.62, 4.2, 42.7], [-2.72, 2.63, 41.75], [-2.71, -0.52, 41.75], [-5.44, -2.09, 41.75], [-1.81, 1.06, 40.8], [-2.0, 4.2, 40.67], [-4.43, -0.69, 40.67], [-4.43, 2.79, 40.67], [-5.44, 1.05, 39.56], [-3.62, 4.2, 38.89], [-1.61, 4.2, 37.78], [-4.62, -0.34, 37.78], [-4.63, 2.46, 37.78], [-1.81, 1.05, 37.65], [-0.9, 5.77, 36.7], [-0.9, 2.63, 36.7], [-3.62, 1.06, 36.7], [-5.44, 1.06, 35.75], [-0.19, 1.06, 35.62], [-2.62, 2.45, 35.62], [-2.61, -0.35, 35.62], [-3.62, 4.2, 34.51], [-1.81, 1.05, 33.85], [-5.25, -2.09, 32.73], [-2.81, 2.79, 32.73], [-2.81, -0.68, 32.73], [-5.44, 1.05, 32.63], [-4.54, -0.51, 31.67], [-4.53, 2.62, 31.67], [-1.8, 4.2, 31.67], [-3.62, -2.09, 30.73], [-3.8, 1.05, 30.67], [-0.81, 5.62, 30.67], [-0.82, 2.78, 30.67], [-1.81, 1.05, 29.78]], "largest_force_eV_per_A": 0.019}, "notes_on_the_results": {"warnings": ["The slab of Ca₂Pt₃O₈ carries a field, by which its levels are put 0.23 eV higher at the interface than in its middle. The values are less sure for that.", "The joined cell has next to no gap in r²SCAN, so the offsets depend on how the states there are filled."]}, "run_times": ["structure search with the learned potential PET-MAD and D3 (101 atoms): 139 s on 16 vCPUs (Intel Xeon).", "r²SCAN+rVV10 potentials and edges of a bulk crystal in our DFT code, 2 runs (3 to 13 atoms): 5 to 8 s each on 16 vCPUs (AMD EPYC, Intel Xeon).", "HSE06 band edges of a bulk crystal in our DFT code, 2 runs (3 to 13 atoms): 8 to 10 s each on 16 vCPUs (AMD EPYC).", "r²SCAN+rVV10 relaxation of a slab in our DFT code, 3 runs (36 to 101 atoms): 23 to 283 s each on 16 vCPUs (AMD EPYC, Intel Xeon).", "r²SCAN+rVV10 single point of a slab in our DFT code, 3 runs (36 to 101 atoms): 32 to 170 s each on 16 vCPUs (Intel Xeon)."]}